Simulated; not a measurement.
{"material": "C2/c YNbO₄(22-1) on R-3m YOF(0001)", "family": "junctions of semiconductors and insulators", "design": {"substrate": "YOF", "film": "YNbO4", "fit": 1}, "method": "One abrupt interface between two stoichiometric slabs in vacuum, at 0 K, with the film strained to the substrate. Indices are on the axes of each space group's standard setting. Each crystal was relaxed beforehand in r²SCAN+rVV10 in VASP. The learned potential PET-MAD ranked its faces and endings, and with D3 chose the arrangement, and but for magnetic metals and some other magnets set the film's thinning and inner displacements and each slab's far face, which DFT holds as they are. r²SCAN+rVV10 in our DFT code (PAW, 480 eV, dipole correction) relaxed up to 6 Å on each side of the interface, and the same atoms of each slab alone, for up to three pairs of endings. The values are those of the pair with the highest work of separation less the cost of its two cuts, which is the potential's less what the bare slabs gain in DFT. Band edges are those of the unstrained bulk crystals in HSE06, plus any spin–orbit shift from r²SCAN in VASP, lined up by the atoms' potentials in each slab's middle, and followed to the interface along any field there.", "check_against_measurements": {"summary": "The valence offsets were compared with published measurements on 103 pairs, whatever face was measured, and the conduction offsets on 40, many of them derived from measured gaps. They were 0.91 and 0.93 eV off (root mean square). Half of the valence offsets were within 0.38 eV, but 19 missed by over 1 eV, and the worst by 3.9 eV. Sorted afterwards, those with a face that is said to be made neutral by a partly filled plane, or with a warning of a field, did no better than predicting no change, and those with a gap of over 6 eV were about 1.2 eV off. The work and the dipole are unchecked. About a fifth of the library was added after this comparison: most of its magnets, ordered alloys and semimetals, every crystal of over 24 atoms, and those with Pr, Nd or a noble gas.", "properties": {"valence offset": {"bar": "missed, with a mean error in a change of 0.92 eV, against a bar of 0.35 and 1.76 for predicting no change", "least_change_taken_as_resolved": "0.95 eV"}, "conduction offset": {"bar": "missed, with a mean error in a change of 0.70 eV, against a bar of 0.35 and 1.42 for predicting no change", "least_change_taken_as_resolved": "0.95 eV"}}}, "known_limit": "Our DFT code often warns that a k-mesh, which is shifted off Γ, lacks the crystal's symmetry. For 107 bulk crystals with that warning, the HSE06 gaps were within 0.1 eV of VASP's. Its effect on the slabs is untested.", "warnings": ["Nothing tests how far the two crystals would react in time, or whether this interface could be grown. Other faces, endings or oxygen contents can give very different values."], "caution": "Some of these results are doubtful; see the notes after them.", "substrate": {"formula": "YOF", "space_group": "R-3m", "lattice_lengths_A": [3.786, 3.786, 18.832], "face": "(0001)", "cells_in_the_ending": 1, "outer_planes_before_relaxing": "F, Y at 1.0 Å, O at 1.6 Å", "on_the_relaxed_bare_face": "each element's outermost atom lies at a depth of 0.0 Å for F, 1.1 Å for Y and 1.6 Å for O", "hse06_gap_eV": 6.66, "r2scan_rvv10_gap_without_spin_orbit_coupling_eV": 5.47, "spin_orbit_coupling_included": true, "bare_ionisation_energy_eV": 7.54, "bare_electron_affinity_eV": 0.88}, "film": {"formula": "YNbO4", "space_group": "C2/c", "lattice_lengths_A": [7.042, 10.927, 5.073], "face": "(22-1)", "cells_in_the_ending": 1, "outer_planes_before_relaxing": "O, O₃ at 1.1 Å, Y₂Nb₂ at 1.7 Å, O₃ at 2.3 Å", "on_the_relaxed_bare_face": "each element's outermost atom lies at a depth of 0.0 Å for O, 1.7 Å for Nb and 1.8 Å for Y", "note": "The lattice lengths are the unstrained crystal's, and the bare levels the strained film's.", "hse06_gap_eV": 5.18, "r2scan_rvv10_gap_without_spin_orbit_coupling_eV": 4.1, "spin_orbit_coupling_included": true, "bare_ionisation_energy_eV": 8.14, "bare_electron_affinity_eV": 2.95}, "fit": "1 cell of YNbO₄(22-1) on 4 of YOF(0001), with [1-10] along [10-10], in 49.7 Å² and 156 atoms; the film is strained by +1.6% and −1.0% in the plane and +0.2% along its normal", "values": {"valence_offset_eV": -0.06, "conduction_offset_eV": -1.53, "work_of_separation_J_per_m2": 1.88, "shortest_distance_across_A": 2.26, "interface_dipole_eV": 0.54, "alignment": "between types I and II, as the two valence edges are nearly level"}, "standard_errors": {}, "definitions": {"valence_offset_eV": "The film's valence edge less the substrate's.", "conduction_offset_eV": "The film's conduction edge less the substrate's.", "work_of_separation_J_per_m2": "The energy to part the interface into two relaxed slabs, with the film still strained.", "shortest_distance_across_A": "The shortest distance between an atom of the substrate and one of the film.", "interface_dipole_eV": "How far joining raises the film's levels against the substrate's, from where a common vacuum level puts them."}, "search": ["the learned potential PET-MAD, with D3's dispersion, relaxed 32 placings, and has a work of separation of 1.90 J/m² for this one", "YOF ends, before relaxing and in one cell of its face, in F, Y at 1.0 Å, O at 1.6 Å", "YNbO₄ ends, before relaxing and in one cell of its face, in O, O₃ at 1.1 Å, Y₂Nb₂ at 1.7 Å, O₃ at 2.3 Å"], "other_endings": [], "bonding": "shortest distance across 2.26 Å (Y–F, the film's atom first); contacts within 1.17 times their covalent radii and 0.7 Å of both atoms' shortest: Y–F 8.1 per nm² at 2.26–2.31 Å, Nb–F 2.0 per nm² at 2.31 Å, O–Y 12.1 per nm² at 2.49–2.92 Å", "structure": {"cell_A": [[0.0, 6.558, 0.0], [-7.572, 0.0, 0.0], [0.0, 0.0, 53.76]], "symbols": "F Y O O Y F F Y O O Y F F Y O O Y F F Y O O Y F F Y O O Y F F Y O O Y F F Y O O Y F F Y O O Y F F Y O O Y F F Y O O Y F F Y O O Y F F Y O O Y F O O O O Nb Y Y Nb O O O O O O O O Nb Y Y Nb O O O O O O O O Nb Y Y Nb O O O O O O O O Nb Y Y Nb O O O O O O O O Nb Y Y Nb O O O O O O O O Nb Y Y Nb O O O O O O O O Nb Y Y Nb O O O O", "substrate_atoms": 72, "positions_from_the_learned_potential_A": [[-1.89, 1.1, 7.24], [-3.79, 2.19, 8.3], [-3.78, 0.0, 8.87], [-3.79, 2.19, 10.56], [-5.68, 3.28, 11.12], [-1.89, 1.09, 12.18], [-1.89, 3.28, 13.53], [-1.89, 1.09, 14.58], [-3.79, 2.19, 15.14], [-1.89, 1.09, 16.85], [-3.79, 2.19, 17.41], [-3.79, 0.0, 18.46], [-3.78, 2.19, 19.85], [-5.7, 3.28, 20.87], [-1.89, 1.07, 21.46], [-1.86, 3.23, 23.12], [-1.88, 1.1, 23.78], [-3.67, 2.42, 24.8], [-3.78, 4.38, 7.24], [-5.68, 5.46, 8.3], [-5.68, 3.28, 8.87], [-5.68, 5.47, 10.56], [-0.0, 0.0, 11.12], [-3.79, 4.37, 12.18], [-3.79, 6.56, 13.53], [-3.79, 4.37, 14.58], [-5.68, 5.46, 15.14], [-3.79, 4.37, 16.85], [-5.68, 5.46, 17.41], [-5.68, 3.28, 18.46], [-5.68, 5.46, 19.84], [-0.01, 6.55, 20.89], [-3.79, 4.39, 21.45], [-3.82, 0.06, 23.18], [-3.79, 4.4, 23.64], [-5.22, 0.9, 25.94], [-5.68, 1.1, 7.24], [-7.57, 2.19, 8.3], [-7.57, 0.0, 8.87], [-7.57, 2.19, 10.56], [-1.89, 3.28, 11.12], [-5.68, 1.09, 12.18], [-5.68, 3.28, 13.53], [-5.68, 1.09, 14.58], [-7.57, 2.19, 15.14], [-5.68, 1.09, 16.85], [-7.57, 2.19, 17.41], [-7.57, 0.0, 18.46], [-0.01, 2.2, 19.84], [-1.88, 3.26, 20.89], [-5.69, 1.09, 21.42], [-5.7, 3.25, 23.14], [-5.71, 1.12, 23.7], [-5.64, 5.29, 24.77], [-7.57, 4.38, 7.24], [-1.89, 5.46, 8.3], [-1.89, 3.28, 8.87], [-1.89, 5.47, 10.56], [-3.79, 0.0, 11.12], [-7.57, 4.37, 12.18], [-0.0, 6.56, 13.53], [-7.57, 4.37, 14.58], [-1.89, 5.46, 15.14], [-0.0, 4.37, 16.85], [-1.89, 5.46, 17.41], [-1.89, 3.28, 18.46], [-1.89, 5.46, 19.84], [-3.79, 0.02, 20.88], [-7.57, 4.38, 21.46], [-7.55, 0.02, 23.21], [-0.01, 4.34, 23.76], [-1.95, 5.38, 24.57], [-2.63, 0.72, 46.52], [-0.17, 2.2, 45.48], [-2.21, 4.56, 45.46], [-6.43, 4.78, 45.29], [-0.53, 3.9, 44.88], [-6.39, 0.49, 44.66], [-4.26, 3.93, 44.64], [-2.5, 0.43, 44.83], [-4.23, 6.18, 44.37], [-0.76, 6.34, 44.1], [-2.91, 2.14, 44.09], [-5.79, 2.46, 43.6], [-0.79, 3.78, 43.03], [-3.92, 4.23, 42.51], [-6.04, 6.55, 42.48], [-2.58, 0.17, 42.14], [-4.28, 5.97, 41.91], [-2.37, 2.51, 41.86], [-0.52, 5.73, 41.79], [-6.15, 2.36, 41.75], [-0.28, 1.56, 41.4], [-4.45, 1.72, 41.16], [-6.44, 4.07, 41.12], [-2.0, 4.42, 40.57], [-4.54, 5.77, 40.1], [-0.06, 6.13, 39.56], [-2.12, 1.92, 39.53], [-6.26, 2.08, 39.28], [-0.4, 1.29, 38.96], [-6.06, 4.45, 38.87], [-4.18, 1.1, 38.83], [-2.26, 4.26, 38.74], [-3.98, 3.48, 38.42], [-0.54, 3.63, 38.18], [-2.6, 5.99, 38.15], [-5.69, 6.34, 37.61], [-0.66, 1.13, 37.14], [-3.75, 1.49, 36.59], [-5.81, 3.85, 36.56], [-2.37, 4.0, 36.32], [-4.08, 3.22, 36.0], [-2.17, 6.37, 35.91], [-0.29, 3.03, 35.87], [-5.95, 6.19, 35.78], [-0.09, 5.4, 35.46], [-4.22, 5.55, 35.22], [-6.28, 1.35, 35.19], [-1.8, 1.71, 34.65], [-4.34, 3.05, 34.17], [-7.43, 3.41, 33.63], [-1.92, 5.77, 33.6], [-6.05, 5.92, 33.35], [-0.2, 5.14, 33.04], [-5.86, 1.74, 32.95], [-3.97, 4.95, 32.91], [-2.06, 1.55, 32.82], [-3.77, 0.77, 32.5], [-0.34, 0.92, 32.25], [-2.39, 3.28, 32.22], [-5.48, 3.63, 31.68], [-0.47, 5.0, 31.21], [-3.55, 5.33, 30.68], [-5.6, 1.12, 30.64], [-2.17, 1.3, 30.39], [-3.88, 0.49, 30.09], [-1.96, 3.67, 29.98], [-0.09, 0.34, 29.93], [-5.76, 3.48, 29.86], [-7.46, 2.68, 29.61], [-4.03, 2.87, 29.28], [-6.1, 5.2, 29.27], [-1.6, 5.57, 28.7], [-4.13, 0.34, 28.26], [-7.23, 0.73, 27.67], [-1.68, 3.0, 27.66], [-5.88, 3.22, 27.38], [-0.0, 2.42, 26.96], [-5.7, 5.56, 27.06], [-3.74, 2.27, 27.06], [-1.9, 5.5, 26.87], [-3.57, 4.63, 26.57], [-0.22, 4.77, 26.3], [-2.15, 0.68, 26.27], [-0.02, 2.23, 25.1]], "relaxed_positions_A": [[-1.89, 1.1, 7.24], [-3.79, 2.19, 8.3], [-3.78, 0.0, 8.87], [-3.79, 2.19, 10.56], [-5.68, 3.28, 11.12], [-1.89, 1.09, 12.18], [-1.89, 3.28, 13.53], [-1.89, 1.09, 14.58], [-3.79, 2.19, 15.14], [-1.89, 1.09, 16.85], [-3.79, 2.19, 17.41], [-3.79, 0.0, 18.46], [-3.78, 2.19, 19.83], [-5.69, 3.28, 20.85], [-1.88, 1.07, 21.44], [-1.86, 3.24, 23.1], [-1.88, 1.1, 23.76], [-3.68, 2.42, 24.78], [-3.78, 4.38, 7.24], [-5.68, 5.46, 8.3], [-5.68, 3.28, 8.87], [-5.68, 5.47, 10.56], [-0.0, 0.0, 11.12], [-3.79, 4.37, 12.18], [-3.79, 6.56, 13.53], [-3.79, 4.37, 14.58], [-5.68, 5.46, 15.14], [-3.79, 4.37, 16.85], [-5.68, 5.46, 17.41], [-5.68, 3.28, 18.46], [-5.68, 5.46, 19.81], [-0.01, 6.55, 20.88], [-3.78, 4.39, 21.43], [-3.82, 0.06, 23.16], [-3.79, 4.4, 23.63], [-5.22, 0.9, 25.91], [-5.68, 1.1, 7.24], [-7.57, 2.19, 8.3], [-7.57, 0.0, 8.87], [-7.57, 2.19, 10.56], [-1.89, 3.28, 11.12], [-5.68, 1.09, 12.18], [-5.68, 3.28, 13.53], [-5.68, 1.09, 14.58], [-7.57, 2.19, 15.14], [-5.68, 1.09, 16.85], [-7.57, 2.19, 17.41], [-7.57, 0.0, 18.46], [-0.01, 2.2, 19.82], [-1.88, 3.27, 20.87], [-5.69, 1.09, 21.4], [-5.69, 3.24, 23.11], [-5.7, 1.12, 23.68], [-5.65, 5.28, 24.75], [-7.57, 4.38, 7.24], [-1.89, 5.46, 8.3], [-1.89, 3.28, 8.87], [-1.89, 5.47, 10.56], [-3.79, 0.0, 11.12], [-7.57, 4.37, 12.18], [0.0, 6.56, 13.53], [-7.57, 4.37, 14.58], [-1.89, 5.46, 15.14], [0.0, 4.37, 16.85], [-1.89, 5.46, 17.41], [-1.89, 3.28, 18.46], [-1.89, 5.46, 19.82], [-3.78, 0.02, 20.87], [-7.57, 4.38, 21.44], [-7.55, 0.02, 23.19], [-0.01, 4.34, 23.74], [-1.95, 5.38, 24.55], [-2.63, 0.73, 46.5], [-0.18, 2.2, 45.45], [-2.22, 4.56, 45.43], [-6.43, 4.78, 45.26], [-0.54, 3.9, 44.85], [-6.39, 0.49, 44.64], [-4.27, 3.94, 44.62], [-2.5, 0.43, 44.81], [-4.23, 6.18, 44.34], [-0.76, 6.35, 44.07], [-2.91, 2.15, 44.06], [-5.79, 2.46, 43.57], [-0.8, 3.79, 43.01], [-3.93, 4.23, 42.49], [-6.04, 6.55, 42.46], [-2.58, 0.18, 42.11], [-4.28, 5.97, 41.88], [-2.37, 2.51, 41.83], [-0.53, 5.73, 41.76], [-6.16, 2.36, 41.72], [-0.28, 1.56, 41.37], [-4.45, 1.72, 41.13], [-6.45, 4.07, 41.1], [-2.01, 4.42, 40.55], [-4.55, 5.77, 40.07], [-0.07, 6.13, 39.53], [-2.13, 1.93, 39.5], [-6.26, 2.08, 39.26], [-0.4, 1.3, 38.94], [-6.06, 4.45, 38.85], [-4.18, 1.11, 38.81], [-2.27, 4.27, 38.72], [-3.98, 3.48, 38.4], [-0.54, 3.63, 38.16], [-2.6, 5.99, 38.12], [-5.69, 6.35, 37.58], [-0.66, 1.13, 37.11], [-3.75, 1.49, 36.57], [-5.81, 3.85, 36.54], [-2.37, 4.0, 36.29], [-4.09, 3.22, 35.97], [-2.18, 6.38, 35.88], [-0.29, 3.03, 35.84], [-5.95, 6.19, 35.75], [-0.09, 5.4, 35.43], [-4.23, 5.55, 35.19], [-6.29, 1.36, 35.16], [-1.8, 1.71, 34.62], [-4.34, 3.06, 34.15], [-7.44, 3.41, 33.6], [-1.93, 5.77, 33.57], [-6.06, 5.92, 33.33], [-0.2, 5.14, 33.01], [-5.86, 1.74, 32.92], [-3.98, 4.95, 32.88], [-2.06, 1.55, 32.79], [-3.78, 0.77, 32.47], [-0.34, 0.92, 32.23], [-2.4, 3.28, 32.2], [-5.49, 3.63, 31.66], [-0.46, 4.99, 31.18], [-3.56, 5.32, 30.65], [-5.6, 1.12, 30.61], [-2.18, 1.3, 30.37], [-3.88, 0.49, 30.06], [-1.96, 3.67, 29.95], [-0.1, 0.34, 29.9], [-5.77, 3.48, 29.84], [-7.46, 2.68, 29.58], [-4.03, 2.87, 29.26], [-6.08, 5.21, 29.24], [-1.6, 5.57, 28.69], [-4.12, 0.34, 28.22], [-7.23, 0.72, 27.64], [-1.68, 3.01, 27.64], [-5.89, 3.22, 27.37], [-0.01, 2.42, 26.94], [-5.7, 5.56, 27.03], [-3.74, 2.28, 27.03], [-1.9, 5.51, 26.85], [-3.56, 4.63, 26.53], [-0.23, 4.77, 26.28], [-2.14, 0.7, 26.24], [-0.02, 2.24, 25.08]], "largest_force_eV_per_A": 0.054}, "notes_on_the_results": {"warnings": ["The joined cell has rearranged, moving an atom of F in YOF by 3.6 Å, and another search could end elsewhere.", "The crystals have begun to react or mix, and the values include that. These atoms have lost at least half of their shortest bonds to their own crystal, and are bonded to the other: 1 F of YOF (from Y to Y)."]}, "run_times": ["structure search with the learned potential PET-MAD and D3 (156 atoms): 623 s on 16 vCPUs (AMD EPYC).", "r²SCAN+rVV10 potentials and edges of a bulk crystal in our DFT code, 2 runs (6 to 12 atoms): 5 to 11 s each on 16 vCPUs (AMD EPYC).", "HSE06 band edges of a bulk crystal in our DFT code, 2 runs (6 to 12 atoms): 9 to 24 s each on 16 vCPUs (AMD EPYC, Intel Xeon).", "r²SCAN+rVV10 relaxation of a slab in our DFT code, 3 runs (72 to 156 atoms): 38 to 260 s each on 16 vCPUs (AMD EPYC).", "r²SCAN+rVV10 single point of a slab in our DFT code, 3 runs (72 to 156 atoms): 17 to 216 s each on 16 vCPUs (AMD EPYC)."]}